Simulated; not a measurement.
{"film": "amorphous In–Ga–Zn oxide (In:Ga:Zn = 2:1:1)", "defect": "an added N₂ molecule", "series": "N₂ molecules in amorphous In–Ga–Zn oxide (In:Ga:Zn = 2:1:1), from site to site", "method": "Plane-wave PAW DFT in our DFT code, at the one k-point (¼, ¼, ¼) and at the film's own fixed lattice. r²SCAN found the structures, with the middle of a smooth cutoff at 330 eV in the searches and then at 540 eV. HSE06, DD-PBE0 and HISS are single points at those structures, at 510 eV. DD-PBE0 has 1/ε∞ = 0.267 of exact exchange, by the film's calculated ε∞, and HISS is a double range-separated hybrid. An even number of electrons was relaxed without spin, and then tested for a lower magnetic state in r²SCAN, but not in the hybrids. \"HSE06, relaxed\" is no single point, but has each structure converged again in HSE06. At each charge DFT relaxed starting structures about the site. Where a first round of those gave a form of the wanted sort, with an even number of electrons, a learned potential proposed more. The lowest form of that sort was taken, which needn't be the lowest in the cell. Where hops were searched, it then settled, step by step, into any lower minimum that it reaches with its charge kept, either over less than 0.2 eV or, if that minimum is no hop away, by a way no higher than its lowest hop. The film wasn't annealed about it. Only whole, neutral N₂ was searched. The first starts lay within about 3.5 Å of the chosen O, and were followed wherever they relaxed to. No dispersion correction was added, which would lower a molecule's energy in the film. Its turning and rattling are treated as harmonic vibrations, which is crude in a wide void. A formation energy counts from the free molecule at rest. The edges are from a 2×2×2 mesh through Γ. Electrons that spread over more than a quarter of the atoms are the band's, and give no value. Atoms' charges and spins, lengths and harmonic wavenumbers are r²SCAN's, the last with all but the defect's own atoms held. A free energy adds the ideal gases, those atoms' modes and an O₂'s spin states, less the chosen O's three modes for each O of the film that those atoms include or replace, and no other change in the film's vibrations or edges. To see whether the glass itself had relaxed, each of r²SCAN's forms was undone and relaxed, which can miss a gain. A form one hop away wasn't, and may include one. It's the end of a hop that was recorded, and others may end lower. In, Ga and Zn count as bonded to O, F or N within 2.65, 2.35 and 2.5 Å, and to Cl within 0.35 more. Two anions are bonded within 2.1 Å, or 2.3 with Cl. A metal's count of O leaves out an added O₂. Its bond to O is broken or made if it passes that length by 0.15 Å on both sides. Coordinates are in Å from the middle of the defect's anions, or from the O that has most of a lone hole, as are a form's distances to the chosen site and to other forms. The film's change leaves out any atom that is added or taken out, with its bonds.", "film's_making": "The film is modelled by 8 cubic, periodic and stoichiometric cells of 171 atoms, with no surface and no hydrogen of their own. A learned potential cooled each from a melt, at 10 K/ps from 1,900 to 700 K, at no pressure. r²SCAN relaxed the cells to zero pressure, though a cube keeps a shear stress of about 1 GPa, and aged them: it put a vacancy (neutral, and +2) or a proton at each O, or a hydride beside each metal atom, relaxed, undid that and relaxed again, and kept any form that was over 0.04 eV lower with no O–O or metal–metal bond. A wider search can still find lower ones. A sputtered or ALD film isn't made so, and its structure may differ.", "known_errors": "At 30 sites of ten such defects in three compositions, r²SCAN's search was repeated with up to twice the starts and other random shakes. Of their 55 forms, 51 kept their energy within 0.05 eV. The other four differed by 0.3 to 0.5 eV (20 to 35% of r²SCAN's mean gap), two each way, so a search can miss a lower form. In cells four times as large, relaxed again in r²SCAN at the lower cutoff and with no new search, 55 formation energies moved by 0.13 eV, and 39 levels by 0.12 (root mean squares; both about 9% of that gap). Those of charged added O, of two holes and of two trapped electrons moved by up to 0.5. At the same structures, 16 r²SCAN levels differed in VASP by 0.04 eV, and 47 formation energies by 0.08 (root mean squares; 3 and 6% of that gap).", "lab_check": "No energy or level of this defect in an amorphous film was compared with a measurement, so those and their trends with composition are unchecked.", "cell": {"atoms": "In36 Ga18 Zn18 O99", "side_Å": 13.11, "film's_density_g/cm³": 6.1}, "site": "cell 7, site 144, an O that was chosen beside its cell's widest void", "cell's_gap_eV": {"r²SCAN": 1.35, "HSE06": 2.47, "DD-PBE0": 3.33, "HISS": 3.39, "HSE06, relaxed": 2.51}, "charges": [{"charge": "0", "starting_structures": "27", "it_is": "an N₂ molecule", "bonds": ["N–N at 1.097 Å"], "its_anions": [{"atom": "N", "its_metals_(and_how_many_O_each_has)": "In at 2.51 Å (5 O)", "Bader_charge_e": -0.01}, {"atom": "N", "its_metals_(and_how_many_O_each_has)": "Zn at 2.38 Å (5 O), In at 2.62 Å (5 O)", "Bader_charge_e": -0.11}], "from_the_chosen_site_Å": 2.39, "film's_change": {"furthest_move": "Zn by 0.96 Å", "move_over_0.5_Å": "1 Zn and 2 O", "bonds_broken": "2 In–O and 1 Zn–O", "bonds_made": "1 In–O and 2 Zn–O"}, "atoms_within_3.5_Å_xyz": "N -0.40 -0.01 0.38; N 0.40 0.01 -0.38; O 1.90 -1.69 0.67; Zn 1.16 2.16 -1.06; O -2.54 -0.10 -0.97; O 1.86 2.09 0.69; O -1.20 -2.50 0.85; In -2.59 1.11 0.88; O -0.33 1.97 -2.27; O -1.03 2.03 2.06; In 2.85 -0.69 -0.97; Ga 0.58 -2.98 1.09; O 0.19 -0.69 3.20; O -0.32 -2.61 -2.08; In -2.16 -2.43 -1.10; In -1.93 0.77 -2.81", "its_own_atoms'_wavenumbers_cm⁻¹": [2344, 298, 272, 257, 201, 133], "formation_energy_eV": {"r²SCAN": 1.15, "HSE06": 1.62, "DD-PBE0": 1.6, "HISS": 1.57}, "to_add_for_a_free_energy_eV": {"against": "1 bar of N₂"}}], "notes": ["At charge 0, this is the form into which it settled while its hops were searched, 0.03 eV under the first search's lowest in r²SCAN.", "At charge 0, relaxing in HSE06 led to another structure, with a move of 1.0 Å, so that has no value."], "note_on_the_runs": "A run of rough relaxations has up to four, with the time of all and the steps of the longest.", "run_times": ["rough r²SCAN relaxations of a search, in our DFT code, 9 runs (171 to 173 atoms): 160 to 1,801 s each on 4 vCPUs (AMD EPYC, Intel Xeon).", "relaxations with a learned potential, and not DFT (173 atoms): 8 s on one shared H100.", "r²SCAN relaxation and single point, in our DFT code, 3 runs (171 to 173 atoms): 197 to 319 s each on 8 vCPUs (AMD EPYC).", "single points in HSE06, DD-PBE0, HISS, with the search for lower states, in our DFT code, 2 runs (173 atoms): 47 to 67 s each on one H100.", "HSE06 relaxation and single point, in our DFT code, 2 runs (173 atoms): 25 to 32 s each on one H100.", "r²SCAN force constants by finite differences, in our DFT code, 3 runs (171 to 173 atoms): 415 to 1,304 s each on 8 vCPUs (AMD EPYC, Intel Xeon).", "the molecule N₂ in each method, with its modes, in our DFT code (2 atoms): 489 s on 8 vCPUs (Intel Xeon).", "rough r²SCAN relaxations of a search, in our DFT code (171 atoms): 77 s on 8 vCPUs (AMD EPYC).", "r²SCAN relaxation and single point, in our DFT code (171 atoms): 12 s on one H200.", "single points in HSE06, DD-PBE0, HISS, with the search for lower states, in our DFT code (171 atoms): 38 s on one H200.", "HSE06 relaxation and single point, in our DFT code (171 atoms): 22 s on one H200.", "single points in r²SCAN, HSE06, DD-PBE0, HISS, with the search for lower states, in our DFT code (171 atoms): 121 s on one H200.", "single points in HSE06, with the search for lower states, in our DFT code (171 atoms): 41 s on one H200."]}